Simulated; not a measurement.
{"material": "I4mm BaSrTi₂O₆(100) [perovskite (110)] on Cc Ga₂Se₃(010)", "family": "junctions of semiconductors and insulators", "design": {"substrate": "Ga2Se3", "film": "BaSrTi2O6", "fit": 1}, "method": "One abrupt interface between two stoichiometric slabs in vacuum, at 0 K, with the film strained to the substrate. Indices are on the axes of each space group's standard setting. Each crystal was relaxed beforehand in r²SCAN+rVV10 in VASP. The learned potential PET-MAD ranked its faces and endings, and with D3 chose the arrangement, and but for magnetic metals and some other magnets set the film's thinning and inner displacements and each slab's far face, which DFT holds as they are. r²SCAN+rVV10 in our DFT code (PAW, 480 eV, dipole correction) relaxed up to 6 Å on each side of the interface, and the same atoms of each slab alone, for up to three pairs of endings. The values are those of the pair with the highest work of separation less the cost of its two cuts, which is the potential's less what the bare slabs gain in DFT. Band edges are those of the unstrained bulk crystals in HSE06, plus any spin–orbit shift from r²SCAN in VASP, lined up by the atoms' potentials in each slab's middle, and followed to the interface along any field there.", "check_against_measurements": {"summary": "The valence offsets were compared with published measurements on 103 pairs, whatever face was measured, and the conduction offsets on 40, many of them derived from measured gaps. They were 0.91 and 0.93 eV off (root mean square). Half of the valence offsets were within 0.38 eV, but 19 missed by over 1 eV, and the worst by 3.9 eV. Sorted afterwards, those with a face that is said to be made neutral by a partly filled plane, or with a warning of a field, did no better than predicting no change, and those with a gap of over 6 eV were about 1.2 eV off. The work and the dipole are unchecked. About a fifth of the library was added after this comparison: most of its magnets, ordered alloys and semimetals, every crystal of over 24 atoms, and those with Pr, Nd or a noble gas.", "properties": {"valence offset": {"bar": "missed, with a mean error in a change of 0.92 eV, against a bar of 0.35 and 1.76 for predicting no change", "least_change_taken_as_resolved": "0.95 eV"}, "conduction offset": {"bar": "missed, with a mean error in a change of 0.70 eV, against a bar of 0.35 and 1.42 for predicting no change", "least_change_taken_as_resolved": "0.95 eV"}}}, "known_limit": "Our DFT code often warns that a k-mesh, which is shifted off Γ, lacks the crystal's symmetry. For 107 bulk crystals with that warning, the HSE06 gaps were within 0.1 eV of VASP's. Its effect on the slabs is untested.", "warnings": ["BaSrTi₂O₆ is a small ordered cell, which stands for a crystal whose mixed atoms are usually disordered. Its gap and band edges may differ from a random one's by a few tenths of an eV.", "Nothing tests how far the two crystals would react in time, or whether this interface could be grown. Other faces, endings or oxygen contents can give very different values."], "caution": "Some of these results are doubtful; see the notes after them.", "substrate": {"formula": "Ga2Se3", "space_group": "Cc", "lattice_lengths_A": [6.68, 11.665, 6.658], "face": "(010)", "cells_in_the_ending": 1, "outer_planes_before_relaxing": "GaSe₂, Ga₂Se₂ at 2.0 Å", "on_the_relaxed_bare_face": "each element's outermost atom lies at a depth of 0.0 Å for Se and 0.6 Å for Ga", "hse06_gap_eV": 2.06, "r2scan_rvv10_gap_without_spin_orbit_coupling_eV": 1.6, "spin_orbit_coupling_included": true, "bare_ionisation_energy_eV": 5.81, "bare_electron_affinity_eV": 3.75}, "film": {"formula": "BaSrTi2O6", "space_group": "I4mm", "lattice_lengths_A": [5.577, 5.577, 7.928], "face": "(100)", "cells_in_the_ending": 1, "outer_planes_before_relaxing": "O₂, BaSrTi₂O₂ at 1.4 Å, O₄ at 2.8 Å (the cut goes through a plane of O₄, and leaves it partly filled, with O₂)", "on_the_relaxed_bare_face": "each element's outermost atom lies at a depth of 0.0 Å for O, 0.9 Å for Ba, 1.2 Å for Ti and 1.2 Å for Sr", "note": "The lattice lengths are the unstrained crystal's, and the bare levels the strained film's.", "hse06_gap_eV": 3.31, "r2scan_rvv10_gap_without_spin_orbit_coupling_eV": 2.23, "spin_orbit_coupling_included": true, "bare_ionisation_energy_eV": 7.14, "bare_electron_affinity_eV": 3.84}, "fit": "2 cells of BaSrTi₂O₆(100) on 2 of Ga₂Se₃(010), with [001] along [101], in 84.2 Å² and 220 atoms; the film is strained by −1.9% and −2.9% in the plane and +1.7% along its normal", "values": {"valence_offset_eV": -2.76, "conduction_offset_eV": -1.51, "work_of_separation_J_per_m2": 0.74, "shortest_distance_across_A": 1.9, "interface_dipole_eV": -1.43, "alignment": "staggered (type II), with the lower conduction edge in BaSrTi₂O₆ and the higher valence edge in Ga₂Se₃"}, "standard_errors": {"valence_offset_eV": 0.2, "conduction_offset_eV": 0.2, "interface_dipole_eV": 0.2}, "definitions": {"valence_offset_eV": "The film's valence edge less the substrate's.", "conduction_offset_eV": "The film's conduction edge less the substrate's.", "work_of_separation_J_per_m2": "The energy to part the interface into two relaxed slabs, with the film still strained.", "shortest_distance_across_A": "The shortest distance between an atom of the substrate and one of the film.", "interface_dipole_eV": "How far joining raises the film's levels against the substrate's, from where a common vacuum level puts them.", "standard_errors": "Rough allowances for tied endings, a field in a slab, charge in r²SCAN's bands or a semimetal's gap on the k-mesh. They aren't statistical, and leave out the method's own error."}, "search": ["the learned potential PET-MAD, with D3's dispersion, relaxed 32 placings, and has a work of separation of 0.77 J/m² for this one", "Ga₂Se₃ ends, before relaxing and in one cell of its face, in GaSe₂, Ga₂Se₂ at 2.0 Å", "BaSrTi₂O₆ ends, before relaxing and in one cell of its face, in O₂, BaSrTi₂O₂ at 1.4 Å, O₄ at 2.8 Å (the cut goes through a plane of O₄, and leaves it partly filled, with O₂)", "BaSrTi₂O₆'s indices are on its ordered cell's axes, and its (100) is the (110) face of its parent perovskite"], "other_endings": [], "bonding": "shortest distance across 1.90 Å (O–Ga, the film's atom first); contacts within 1.17 times their covalent radii and 0.7 Å of both atoms' shortest: O–Ga 2.4 per nm² at 1.90 Å, Sr–Se 2.4 per nm² at 3.09–3.22 Å, Ba–Se 2.4 per nm² at 3.12–3.15 Å", "structure": {"cell_A": [[4.516, 6.327, 0.0], [-8.8, 6.327, 0.0], [0.0, 0.0, 56.0]], "symbols": "Se Se Ga Se Ga Ga Se Ga Se Se Se Se Ga Se Ga Ga Se Ga Se Se Se Se Ga Se Ga Ga Se Ga Se Se Se Se Ga Se Ga Ga Se Ga Se Se Se Se Ga Se Ga Ga Se Ga Se Se Se Se Ga Se Ga Ga Se Ga Se Se Se Se Ga Se Ga Ga Se Ga Se Se Se Se Ga Se Ga Ga Se Ga Se Se O O Ba Sr Ti Ti O O O O O O Ba Sr Ti Ti O O O O O O Ba Sr Ti Ti O O O O O O Ba Sr Ti Ti O O O O O O Ba Sr Ti Ti O O O O O O Ba Sr Ti Ti O O O O O O Ba Sr Ti Ti O O O O O O Ba Sr Ti Ti O O O O O O Ba Sr Ti Ti O O O O O O Ba Sr Ti Ti O O O O O O Ba Sr Ti Ti O O O O O O Ba Sr Ti Ti O O O O O O Ba Sr Ti Ti O O O O O O Ba Sr Ti Ti O O O O", "substrate_atoms": 80, "positions_from_the_learned_potential_A": [[2.2, 5.34, 6.57], [0.12, 2.29, 6.72], [-2.51, 6.4, 7.18], [-5.51, 8.56, 8.56], [-3.2, 9.31, 8.66], [1.28, 6.08, 8.64], [-1.08, 5.41, 8.84], [-6.53, 9.49, 10.58], [2.35, 5.49, 10.66], [0.04, 2.11, 10.67], [-5.43, 8.44, 12.52], [-0.95, 5.5, 12.54], [-3.22, 9.49, 12.58], [2.21, 5.43, 14.4], [-4.25, 12.46, 14.47], [-6.5, 9.3, 14.55], [-0.05, 2.26, 14.62], [-5.48, 6.33, 16.44], [-5.35, 8.66, 16.48], [-1.03, 5.27, 16.5], [2.29, 5.27, 18.35], [0.12, 2.33, 18.37], [-2.15, 6.33, 18.41], [-5.52, 8.59, 20.23], [-3.18, 9.3, 20.31], [1.22, 6.13, 20.38], [-1.12, 5.43, 20.45], [2.25, 3.17, 22.27], [2.38, 5.5, 22.32], [0.04, 2.11, 22.34], [-5.43, 8.41, 24.2], [-1.07, 5.51, 24.07], [-3.23, 9.49, 24.25], [2.22, 5.37, 26.09], [-4.24, 12.43, 26.06], [-6.48, 9.31, 26.25], [-0.0, 2.22, 26.27], [-5.64, 6.29, 28.22], [-5.32, 8.65, 28.25], [-1.14, 5.07, 27.93], [-4.46, 5.34, 6.57], [-2.03, 8.62, 6.72], [4.15, 6.4, 7.18], [1.15, 8.56, 8.56], [-1.06, 2.98, 8.66], [-5.38, 6.08, 8.64], [-3.23, 11.74, 8.84], [-4.39, 3.16, 10.58], [-4.31, 5.49, 10.66], [-2.1, 8.44, 10.67], [1.22, 8.44, 12.52], [-7.61, 5.5, 12.54], [-1.08, 3.17, 12.58], [-4.45, 5.43, 14.4], [-2.1, 6.13, 14.47], [0.15, 9.3, 14.55], [-2.19, 8.59, 14.62], [1.18, 6.33, 16.44], [-3.21, 2.33, 16.48], [-3.18, 11.6, 16.5], [-4.36, 5.27, 18.35], [-2.02, 8.66, 18.37], [4.51, 6.33, 18.41], [1.14, 8.59, 20.23], [-1.03, 2.97, 20.31], [-5.43, 6.13, 20.38], [-3.26, 11.75, 20.45], [0.11, 9.49, 22.27], [-4.28, 5.5, 22.32], [-2.11, 8.44, 22.34], [1.21, 8.45, 24.17], [-3.13, 11.8, 24.1], [-1.06, 3.19, 24.27], [-4.5, 5.45, 26.19], [-2.12, 6.11, 26.09], [0.06, 9.33, 26.15], [-2.23, 8.57, 26.29], [0.93, 6.18, 28.08], [1.43, 8.49, 27.85], [-3.33, 11.73, 28.12], [1.1, 5.88, 49.43], [-7.31, 7.5, 49.43], [1.35, 8.27, 48.56], [-0.91, 5.1, 48.21], [0.36, 1.81, 48.24], [2.22, 5.23, 48.24], [3.55, 6.68, 48.44], [1.29, 3.52, 48.22], [-7.67, 7.46, 46.75], [-1.06, 2.79, 47.01], [1.46, 5.9, 46.74], [-5.15, 10.58, 47.01], [1.29, 3.52, 45.44], [3.55, 6.69, 45.42], [0.19, 6.75, 45.49], [-2.01, 3.48, 45.49], [-0.9, 5.1, 45.51], [1.36, 8.26, 45.44], [1.33, 5.89, 44.05], [-5.27, 10.64, 44.06], [-7.53, 7.47, 44.06], [-0.93, 2.73, 44.05], [1.34, 8.28, 42.64], [-0.92, 5.12, 42.64], [0.15, 1.97, 42.64], [2.4, 5.13, 42.64], [3.56, 6.67, 42.64], [1.31, 3.5, 42.64], [-7.53, 7.47, 41.21], [-0.93, 2.73, 41.23], [1.33, 5.89, 41.23], [-5.27, 10.64, 41.21], [1.29, 3.53, 39.8], [3.54, 6.7, 39.8], [0.2, 6.72, 39.8], [-2.05, 3.55, 39.8], [-0.9, 5.09, 39.8], [1.36, 8.25, 39.8], [1.33, 5.89, 38.38], [-5.27, 10.64, 38.39], [-7.53, 7.47, 38.39], [-0.93, 2.73, 38.38], [1.34, 8.28, 36.97], [-0.92, 5.12, 36.97], [0.15, 1.97, 36.97], [2.4, 5.13, 36.97], [3.56, 6.67, 36.97], [1.31, 3.5, 36.97], [-7.57, 7.47, 35.5], [-0.95, 2.75, 35.58], [1.36, 5.88, 35.51], [-5.26, 10.63, 35.53], [1.3, 3.53, 34.15], [3.54, 6.69, 34.13], [0.2, 6.7, 34.21], [-2.06, 3.53, 34.11], [-0.89, 5.1, 34.16], [1.37, 8.24, 34.11], [1.24, 5.89, 32.61], [-5.26, 10.67, 32.68], [-7.38, 7.35, 32.62], [-0.83, 2.62, 32.87], [1.35, 8.27, 31.02], [-0.9, 5.18, 31.04], [0.03, 2.06, 31.36], [2.3, 5.16, 31.36], [3.63, 6.64, 31.3], [1.5, 3.39, 31.31], [-0.92, 2.89, 30.2], [1.49, 5.71, 29.81], [-3.3, 9.04, 49.43], [-2.91, 4.33, 49.43], [-3.05, 11.43, 48.56], [-5.31, 8.26, 48.21], [-4.04, 4.97, 48.24], [-2.18, 8.4, 48.24], [-0.85, 9.85, 48.44], [-3.11, 6.68, 48.22], [-3.27, 4.3, 46.75], [-5.46, 5.96, 47.01], [-2.94, 9.07, 46.74], [-0.75, 7.41, 47.01], [-3.11, 6.69, 45.44], [-0.85, 9.86, 45.42], [-4.21, 9.91, 45.49], [-6.41, 6.65, 45.49], [-5.3, 8.26, 45.51], [-3.04, 11.42, 45.44], [-3.07, 9.05, 44.05], [-0.87, 7.47, 44.06], [-3.13, 4.31, 44.06], [-5.33, 5.89, 44.05], [-3.06, 11.44, 42.64], [-5.32, 8.28, 42.64], [-4.25, 5.13, 42.64], [-2.0, 8.3, 42.64], [-0.84, 9.84, 42.64], [-3.09, 6.67, 42.64], [-3.13, 4.31, 41.21], [-5.33, 5.89, 41.23], [-3.07, 9.05, 41.23], [-0.87, 7.47, 41.21], [-3.11, 6.7, 39.8], [-0.86, 9.86, 39.8], [-4.19, 9.88, 39.8], [-6.45, 6.71, 39.8], [-5.3, 8.26, 39.8], [-3.04, 11.41, 39.8], [-3.07, 9.05, 38.38], [-0.87, 7.47, 38.39], [-3.13, 4.31, 38.39], [-5.33, 5.89, 38.38], [-3.06, 11.44, 36.97], [-5.32, 8.28, 36.97], [-4.25, 5.13, 36.97], [-2.0, 8.3, 36.97], [-0.84, 9.84, 36.97], [-3.09, 6.67, 36.97], [-3.18, 4.3, 35.46], [-5.34, 5.91, 35.58], [-3.03, 9.04, 35.51], [-0.84, 7.44, 35.58], [-3.11, 6.69, 34.18], [-0.87, 9.85, 34.18], [-4.19, 9.87, 34.09], [-6.5, 6.71, 34.16], [-5.3, 8.26, 34.13], [-3.02, 11.41, 34.13], [-3.2, 9.11, 32.58], [-0.89, 7.52, 32.86], [-2.97, 4.26, 32.53], [-5.28, 5.82, 32.82], [-3.05, 11.4, 31.23], [-5.31, 8.2, 31.46], [-4.33, 5.17, 31.46], [-1.82, 8.14, 31.42], [-0.83, 9.86, 31.39], [-3.12, 6.68, 31.37], [-5.24, 5.89, 30.0], [-0.93, 7.48, 30.11]], "relaxed_positions_A": [[2.2, 5.34, 6.57], [0.12, 2.29, 6.72], [-2.51, 6.4, 7.18], [-5.51, 8.56, 8.56], [-3.2, 9.31, 8.66], [1.28, 6.08, 8.64], [-1.08, 5.41, 8.84], [-6.53, 9.49, 10.58], [2.35, 5.49, 10.66], [0.04, 2.11, 10.67], [-5.43, 8.44, 12.52], [-0.95, 5.5, 12.54], [-3.22, 9.49, 12.58], [2.21, 5.43, 14.4], [-4.25, 12.46, 14.47], [-6.5, 9.3, 14.55], [-0.05, 2.26, 14.62], [-5.48, 6.33, 16.44], [-5.35, 8.66, 16.48], [-1.03, 5.27, 16.5], [2.29, 5.27, 18.35], [0.12, 2.33, 18.37], [-2.15, 6.33, 18.41], [-5.52, 8.59, 20.23], [-3.18, 9.3, 20.31], [1.22, 6.13, 20.38], [-1.12, 5.43, 20.45], [2.25, 3.17, 22.27], [2.38, 5.5, 22.32], [0.04, 2.11, 22.34], [-5.44, 8.41, 24.21], [-1.05, 5.52, 24.1], [-3.24, 9.49, 24.24], [2.18, 5.39, 26.11], [-4.27, 12.43, 26.06], [-6.52, 9.32, 26.21], [-0.03, 2.23, 26.28], [-5.67, 6.28, 28.2], [-5.39, 8.65, 28.25], [-1.18, 5.08, 27.98], [-4.46, 5.34, 6.57], [-2.03, 8.62, 6.72], [4.15, 6.4, 7.18], [1.15, 8.56, 8.56], [-1.06, 2.98, 8.66], [-5.38, 6.08, 8.64], [-3.23, 11.74, 8.84], [-4.39, 3.16, 10.58], [-4.31, 5.49, 10.66], [-2.1, 8.44, 10.67], [1.22, 8.44, 12.52], [-7.61, 5.5, 12.54], [-1.08, 3.17, 12.58], [-4.45, 5.43, 14.4], [-2.1, 6.13, 14.47], [0.15, 9.3, 14.55], [-2.19, 8.59, 14.62], [1.18, 6.33, 16.44], [-3.21, 2.33, 16.48], [-3.18, 11.6, 16.5], [-4.36, 5.27, 18.35], [-2.02, 8.66, 18.37], [4.51, 6.33, 18.41], [1.14, 8.59, 20.23], [-1.03, 2.97, 20.31], [-5.43, 6.13, 20.38], [-3.26, 11.75, 20.45], [0.11, 9.49, 22.27], [-4.28, 5.5, 22.32], [-2.11, 8.44, 22.34], [1.2, 8.45, 24.18], [-3.13, 11.81, 24.12], [-1.07, 3.19, 24.25], [-4.52, 5.45, 26.19], [-2.14, 6.11, 26.1], [0.05, 9.33, 26.15], [-2.25, 8.58, 26.3], [0.9, 6.19, 28.08], [1.4, 8.52, 27.89], [-3.35, 11.7, 28.14], [1.13, 5.88, 49.41], [-7.28, 7.49, 49.41], [1.38, 8.26, 48.54], [-0.88, 5.1, 48.2], [0.39, 1.8, 48.22], [2.25, 5.23, 48.22], [3.58, 6.68, 48.42], [1.32, 3.52, 48.21], [-7.64, 7.46, 46.73], [-1.03, 2.79, 47.0], [1.49, 5.9, 46.73], [-5.12, 10.57, 46.99], [1.32, 3.52, 45.42], [3.58, 6.69, 45.41], [0.22, 6.74, 45.47], [-1.98, 3.48, 45.47], [-0.87, 5.09, 45.5], [1.39, 8.26, 45.42], [1.36, 5.89, 44.03], [-5.24, 10.63, 44.05], [-7.5, 7.47, 44.05], [-0.9, 2.72, 44.03], [1.38, 8.27, 42.62], [-0.89, 5.11, 42.62], [0.18, 1.97, 42.62], [2.43, 5.13, 42.62], [3.59, 6.67, 42.62], [1.34, 3.5, 42.62], [-7.5, 7.47, 41.2], [-0.9, 2.72, 41.21], [1.36, 5.89, 41.21], [-5.24, 10.63, 41.2], [1.32, 3.53, 39.79], [3.57, 6.7, 39.79], [0.24, 6.71, 39.79], [-2.02, 3.55, 39.79], [-0.87, 5.09, 39.79], [1.39, 8.25, 39.79], [1.36, 5.89, 38.36], [-5.24, 10.63, 38.37], [-7.5, 7.47, 38.38], [-0.9, 2.72, 38.36], [1.38, 8.27, 36.95], [-0.89, 5.11, 36.95], [0.18, 1.97, 36.95], [2.43, 5.13, 36.95], [3.59, 6.67, 36.95], [1.34, 3.5, 36.95], [-7.54, 7.47, 35.5], [-0.91, 2.75, 35.58], [1.38, 5.88, 35.51], [-5.24, 10.63, 35.53], [1.33, 3.53, 34.13], [3.57, 6.68, 34.11], [0.23, 6.7, 34.18], [-2.03, 3.53, 34.09], [-0.87, 5.1, 34.16], [1.4, 8.24, 34.11], [1.27, 5.9, 32.62], [-5.23, 10.66, 32.69], [-7.35, 7.35, 32.62], [-0.81, 2.61, 32.87], [1.4, 8.27, 31.03], [-0.86, 5.16, 31.05], [0.07, 2.05, 31.35], [2.32, 5.17, 31.35], [3.65, 6.63, 31.33], [1.52, 3.39, 31.33], [-0.89, 2.88, 30.2], [1.5, 5.71, 29.82], [-3.27, 9.04, 49.41], [-2.88, 4.33, 49.41], [-3.02, 11.43, 48.54], [-5.28, 8.26, 48.2], [-4.01, 4.97, 48.22], [-2.15, 8.39, 48.22], [-0.82, 9.84, 48.42], [-3.08, 6.68, 48.21], [-3.24, 4.3, 46.73], [-5.43, 5.95, 47.0], [-2.91, 9.06, 46.73], [-0.72, 7.41, 46.99], [-3.08, 6.68, 45.42], [-0.82, 9.85, 45.41], [-4.18, 9.91, 45.47], [-6.38, 6.64, 45.47], [-5.27, 8.26, 45.5], [-3.01, 11.42, 45.42], [-3.04, 9.05, 44.03], [-0.84, 7.47, 44.05], [-3.1, 4.3, 44.05], [-5.3, 5.89, 44.03], [-3.02, 11.44, 42.62], [-5.29, 8.28, 42.62], [-4.22, 5.13, 42.62], [-1.97, 8.29, 42.62], [-0.81, 9.83, 42.62], [-3.06, 6.66, 42.62], [-3.1, 4.3, 41.2], [-5.3, 5.89, 41.21], [-3.04, 9.05, 41.21], [-0.84, 7.47, 41.2], [-3.08, 6.69, 39.79], [-0.83, 9.86, 39.79], [-4.16, 9.87, 39.79], [-6.42, 6.71, 39.79], [-5.27, 8.25, 39.79], [-3.01, 11.41, 39.79], [-3.04, 9.05, 38.36], [-0.84, 7.47, 38.37], [-3.1, 4.3, 38.38], [-5.3, 5.89, 38.36], [-3.02, 11.44, 36.95], [-5.29, 8.28, 36.95], [-4.22, 5.13, 36.95], [-1.97, 8.29, 36.95], [-0.81, 9.83, 36.95], [-3.06, 6.66, 36.95], [-3.14, 4.3, 35.47], [-5.31, 5.9, 35.58], [-3.01, 9.03, 35.51], [-0.82, 7.44, 35.58], [-3.08, 6.69, 34.15], [-0.84, 9.85, 34.15], [-4.16, 9.86, 34.07], [-6.47, 6.7, 34.15], [-5.28, 8.25, 34.14], [-3.0, 11.4, 34.14], [-3.16, 9.1, 32.6], [-0.87, 7.54, 32.86], [-2.95, 4.25, 32.54], [-5.25, 5.81, 32.81], [-3.03, 11.4, 31.23], [-5.28, 8.21, 31.43], [-4.31, 5.18, 31.41], [-1.79, 8.14, 31.39], [-0.81, 9.86, 31.36], [-3.08, 6.67, 31.36], [-5.25, 5.92, 30.01], [-0.86, 7.44, 30.14]], "largest_force_eV_per_A": 0.021}, "notes_on_the_results": {"warnings": ["BaSrTi₂O₆'s bare levels, and so the dipole, are those of its partly filled plane, and may be far from a real surface's. So may the line-up, where the crystals hardly bond.", "In r²SCAN's narrower gaps the two crystals' bands overlap, so charge that passes between them may make the offsets too small.", "The joined cell has rearranged, moving an atom of O in BaSrTi₂O₆ by 2.5 Å, and another search could end elsewhere."]}, "run_times": ["structure search with the learned potential PET-MAD and D3 (220 atoms): 600 s on 16 vCPUs (AMD EPYC).", "r²SCAN+rVV10 potentials and edges of a bulk crystal in our DFT code, 2 runs (10 atoms): 10 to 39 s each on 16 vCPUs (AMD EPYC).", "HSE06 band edges of a bulk crystal in our DFT code, 2 runs (10 atoms): 11 to 19 s each on 16 vCPUs (AMD EPYC).", "r²SCAN+rVV10 relaxation of a slab in our DFT code, 3 runs (80 to 220 atoms): 68 to 840 s each on 16 vCPUs (Intel Xeon).", "r²SCAN+rVV10 single point of a slab in our DFT code, 3 runs (80 to 220 atoms): 199 to 457 s each on 16 vCPUs (AMD EPYC, Intel Xeon)."]}